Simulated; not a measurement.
{"material": "C2/m As₂Te₃(201) on Fddd Sc₂S₃(001)", "family": "junctions of semiconductors and insulators", "design": {"substrate": "Sc2S3", "film": "As2Te3", "fit": 1}, "method": "One abrupt interface between two stoichiometric slabs in vacuum, at 0 K, with the film strained to the substrate. Indices are on the axes of each space group's standard setting. Each crystal was relaxed beforehand in r²SCAN+rVV10 in VASP. The learned potential PET-MAD ranked its faces and endings, and with D3 chose the arrangement, and but for magnetic metals and some other magnets set the film's thinning and inner displacements and each slab's far face, which DFT holds as they are. r²SCAN+rVV10 in our DFT code (PAW, 480 eV, dipole correction) relaxed up to 6 Å on each side of the interface, and the same atoms of each slab alone, for up to three pairs of endings. The values are those of the pair with the highest work of separation less the cost of its two cuts, which is the potential's less what the bare slabs gain in DFT. Band edges are those of the unstrained bulk crystals in HSE06, plus any spin–orbit shift from r²SCAN in VASP, lined up by the atoms' potentials in each slab's middle, and followed to the interface along any field there.", "check_against_measurements": {"summary": "The valence offsets were compared with published measurements on 103 pairs, whatever face was measured, and the conduction offsets on 40, many of them derived from measured gaps. They were 0.91 and 0.93 eV off (root mean square). Half of the valence offsets were within 0.38 eV, but 19 missed by over 1 eV, and the worst by 3.9 eV. Sorted afterwards, those with a face that is said to be made neutral by a partly filled plane, or with a warning of a field, did no better than predicting no change, and those with a gap of over 6 eV were about 1.2 eV off. The work and the dipole are unchecked. About a fifth of the library was added after this comparison: most of its magnets, ordered alloys and semimetals, every crystal of over 24 atoms, and those with Pr, Nd or a noble gas.", "properties": {"valence offset": {"bar": "missed, with a mean error in a change of 0.92 eV, against a bar of 0.35 and 1.76 for predicting no change", "least_change_taken_as_resolved": "0.95 eV"}, "conduction offset": {"bar": "missed, with a mean error in a change of 0.70 eV, against a bar of 0.35 and 1.42 for predicting no change", "least_change_taken_as_resolved": "0.95 eV"}}}, "known_limit": "Our DFT code often warns that a k-mesh, which is shifted off Γ, lacks the crystal's symmetry. For 107 bulk crystals with that warning, the HSE06 gaps were within 0.1 eV of VASP's. Its effect on the slabs is untested.", "warnings": ["Spin–orbit coupling may close or invert As₂Te₃'s gap, which these edges don't allow for, so they may be out by a few tenths of an eV.", "Nothing tests how far the two crystals would react in time, or whether this interface could be grown. Other faces, endings or oxygen contents can give very different values."], "substrate": {"formula": "Sc2S3", "space_group": "Fddd", "lattice_lengths_A": [7.385, 10.382, 22.053], "face": "(001)", "cells_in_the_ending": 1, "outer_planes_before_relaxing": "ScS₂, Sc₂S₂ at 1.8 Å", "on_the_relaxed_bare_face": "each element's outermost atom lies at a depth of 0.0 Å for S and 0.3 Å for Sc", "hse06_gap_eV": 1.93, "r2scan_rvv10_gap_without_spin_orbit_coupling_eV": 1.31, "spin_orbit_coupling_included": false, "bare_ionisation_energy_eV": 6.01, "bare_electron_affinity_eV": 4.08}, "film": {"formula": "As2Te3", "space_group": "C2/m", "lattice_lengths_A": [14.653, 4.022, 10.022], "face": "(201)", "cells_in_the_ending": 1, "outer_planes_before_relaxing": "Te, Te at 0.6 Å, AsTe at 1.3 Å, As at 1.9 Å", "on_the_relaxed_bare_face": "each element's outermost atom lies at a depth of 0.0 Å for Te and 1.4 Å for As", "note": "The lattice lengths are the unstrained crystal's, and the bare levels the strained film's.", "hse06_gap_eV": 0.67, "r2scan_rvv10_gap_without_spin_orbit_coupling_eV": 0.57, "spin_orbit_coupling_included": true, "bare_ionisation_energy_eV": 5.02, "bare_electron_affinity_eV": 4.36}, "fit": "3 cells of As₂Te₃(201) on 4 of Sc₂S₃(001), with [010] along [3-10], in 153.4 Å² and 280 atoms; the film is strained by +1.6% and −2.9% in the plane and +0.2% along its normal", "values": {"valence_offset_eV": 0.62, "conduction_offset_eV": -0.65, "work_of_separation_J_per_m2": 0.33, "shortest_distance_across_A": 3.04, "interface_dipole_eV": -0.37, "alignment": "straddling (type I), with the lower conduction edge in As₂Te₃ and the higher valence edge in As₂Te₃"}, "standard_errors": {}, "definitions": {"valence_offset_eV": "The film's valence edge less the substrate's.", "conduction_offset_eV": "The film's conduction edge less the substrate's.", "work_of_separation_J_per_m2": "The energy to part the interface into two relaxed slabs, with the film still strained.", "shortest_distance_across_A": "The shortest distance between an atom of the substrate and one of the film.", "interface_dipole_eV": "How far joining raises the film's levels against the substrate's, from where a common vacuum level puts them."}, "search": ["the learned potential PET-MAD, with D3's dispersion, relaxed 32 placings, and has a work of separation of 0.40 J/m² for this one", "Sc₂S₃ ends, before relaxing and in one cell of its face, in ScS₂, Sc₂S₂ at 1.8 Å", "As₂Te₃ ends, before relaxing and in one cell of its face, in Te, Te at 0.6 Å, AsTe at 1.3 Å, As at 1.9 Å"], "other_endings": [], "bonding": "shortest distance across 3.04 Å (Te–S, the film's atom first); contacts within 1.17 times their covalent radii and 0.7 Å of both atoms' shortest: Te–Sc 3.3 per nm² at 3.11–3.41 Å", "structure": {"cell_A": [[-2.191, 12.036, 0.0], [-12.741, 0.0, 0.0], [0.0, 0.0, 57.6]], "symbols": "Sc S S Sc S S Sc S S Sc Sc S S Sc S S Sc S S Sc Sc S S Sc S S Sc S S Sc Sc S S Sc S S Sc S S Sc Sc S S Sc S S Sc S S Sc Sc S S Sc S S Sc S S Sc Sc S S Sc S S Sc S S Sc Sc S S Sc S S Sc S S Sc Sc S S Sc S S Sc S S Sc Sc S S Sc S S Sc S S Sc Sc S S Sc S S Sc S S Sc Sc S S Sc S S Sc S S Sc Sc S S Sc S S Sc S S Sc Sc S S Sc S S Sc S S Sc Sc S S Sc S S Sc S S Sc Sc S S Sc S S Sc S S Sc Te Te As Te As As Te As Te Te Te Te As Te As As Te As Te Te Te Te As Te As As Te As Te Te Te Te As Te As As Te As Te Te Te Te As Te As As Te As Te Te Te Te As Te As As Te As Te Te Te Te As Te As As Te As Te Te Te Te As Te As As Te As Te Te Te Te As Te As As Te As Te Te Te Te As Te As As Te As Te Te Te Te As Te As As Te As Te Te Te Te As Te As As Te As Te Te", "substrate_atoms": 160, "positions_from_the_learned_potential_A": [[-6.42, 9.03, 7.28], [-4.45, 10.45, 7.01], [-8.39, 7.61, 7.02], [-3.24, 9.03, 8.75], [-5.37, 7.52, 8.88], [-7.48, 10.53, 8.88], [-3.19, 0.0, 8.79], [-8.52, 7.59, 10.62], [-4.32, 10.47, 10.62], [-6.42, 9.03, 10.73], [-3.24, 9.03, 12.49], [-7.49, 10.47, 12.55], [-5.35, 7.59, 12.55], [-4.28, 6.02, 14.29], [-4.27, 10.48, 14.34], [-8.57, 7.57, 14.34], [-6.42, 9.03, 14.39], [-5.29, 7.5, 16.13], [-7.55, 10.55, 16.13], [-3.24, 9.03, 16.18], [-4.28, 6.02, 18.01], [-8.6, 7.54, 18.07], [-4.24, 10.51, 18.07], [-7.47, 6.02, 19.8], [-7.53, 10.58, 19.85], [-5.32, 7.48, 19.85], [-9.61, 9.03, 19.9], [-4.31, 10.6, 21.64], [-8.54, 7.46, 21.64], [-4.28, 6.02, 21.7], [-7.45, 6.03, 23.49], [-5.34, 7.45, 23.62], [-7.46, 10.57, 23.57], [-6.42, 8.99, 25.43], [-8.51, 7.5, 25.33], [-4.32, 10.52, 25.34], [-8.56, 12.02, 25.39], [-7.34, 10.61, 27.18], [-5.51, 7.42, 27.22], [-5.35, 12.01, 26.96], [-2.14, 3.01, 7.28], [-12.91, 4.43, 7.01], [-4.11, 1.59, 7.02], [-11.7, 3.01, 8.75], [-1.09, 1.5, 8.88], [-3.2, 4.52, 8.88], [-1.1, 6.02, 8.79], [-4.24, 1.57, 10.62], [-12.78, 4.45, 10.62], [-2.14, 3.01, 10.73], [-11.7, 3.01, 12.49], [-3.21, 4.45, 12.55], [-1.07, 1.57, 12.55], [-0.0, 0.0, 14.29], [-12.73, 4.47, 14.34], [-4.29, 1.55, 14.34], [-2.14, 3.01, 14.39], [-1.01, 1.48, 16.13], [-3.27, 4.54, 16.13], [-11.7, 3.01, 16.18], [-0.0, 0.0, 18.01], [-4.32, 1.53, 18.07], [-12.7, 4.49, 18.07], [-3.19, 0.0, 19.8], [-3.24, 4.56, 19.85], [-1.04, 1.46, 19.85], [-5.33, 3.01, 19.9], [-12.77, 4.58, 21.64], [-4.26, 1.44, 21.64], [-0.0, 0.0, 21.7], [-5.38, 12.03, 23.47], [-1.09, 1.45, 23.57], [-3.21, 4.58, 23.61], [-2.13, 3.01, 25.41], [-4.21, 1.48, 25.35], [-12.79, 4.52, 25.33], [-4.29, 5.99, 25.5], [-3.04, 4.56, 27.23], [-1.18, 1.42, 27.18], [-13.76, 5.97, 27.04], [-12.79, 9.03, 7.28], [-10.82, 10.45, 7.01], [-2.02, 7.61, 7.02], [-9.61, 9.03, 8.75], [-11.74, 7.52, 8.88], [-13.85, 10.53, 8.88], [-9.56, 0.0, 8.79], [-2.15, 7.59, 10.62], [-10.69, 10.47, 10.62], [-12.79, 9.03, 10.73], [-9.61, 9.03, 12.49], [-13.86, 10.47, 12.55], [-11.72, 7.59, 12.55], [-10.65, 6.02, 14.29], [-10.64, 10.48, 14.34], [-2.2, 7.57, 14.34], [-12.79, 9.03, 14.39], [-11.66, 7.5, 16.13], [-13.92, 10.55, 16.13], [-9.61, 9.03, 16.18], [-10.65, 6.02, 18.01], [-2.23, 7.54, 18.07], [-10.61, 10.51, 18.07], [-1.1, 6.02, 19.8], [-13.9, 10.58, 19.85], [-11.69, 7.48, 19.85], [-3.24, 9.03, 19.9], [-10.68, 10.6, 21.64], [-2.17, 7.46, 21.64], [-10.65, 6.02, 21.7], [-1.12, 6.01, 23.49], [-11.77, 7.48, 23.52], [-13.85, 10.59, 23.55], [-12.8, 9.05, 25.36], [-2.12, 7.47, 25.41], [-10.71, 10.57, 25.37], [-12.73, 0.01, 25.4], [-13.76, 10.6, 27.1], [-11.79, 7.48, 27.08], [-9.57, 0.07, 27.03], [-8.51, 3.01, 7.28], [-6.54, 4.43, 7.01], [-10.48, 1.59, 7.02], [-5.33, 3.01, 8.75], [-7.46, 1.5, 8.88], [-9.57, 4.52, 8.88], [-7.47, 6.02, 8.79], [-10.61, 1.57, 10.62], [-6.41, 4.45, 10.62], [-8.51, 3.01, 10.73], [-5.33, 3.01, 12.49], [-9.58, 4.45, 12.55], [-7.44, 1.57, 12.55], [-6.37, 0.0, 14.29], [-6.36, 4.47, 14.34], [-10.66, 1.55, 14.34], [-8.51, 3.01, 14.39], [-7.38, 1.48, 16.13], [-9.64, 4.54, 16.13], [-5.33, 3.01, 16.18], [-6.37, 0.0, 18.01], [-10.69, 1.53, 18.07], [-6.33, 4.49, 18.07], [-9.56, 0.0, 19.8], [-9.61, 4.56, 19.85], [-7.41, 1.46, 19.85], [-11.7, 3.01, 19.9], [-6.4, 4.58, 21.64], [-10.63, 1.44, 21.64], [-6.37, -0.0, 21.7], [-11.75, 12.02, 23.48], [-7.45, 1.43, 23.52], [-9.56, 4.59, 23.5], [-8.53, 3.03, 25.26], [-10.62, 1.5, 25.3], [-6.45, 4.54, 25.36], [-10.66, 6.06, 25.32], [-9.64, 4.51, 26.99], [-7.51, 1.53, 26.99], [-7.55, 5.98, 27.08], [-13.3, 8.92, 50.59], [-10.33, 11.51, 50.05], [-1.28, 0.52, 49.24], [-6.47, 10.11, 49.31], [-12.7, 11.1, 48.75], [-9.29, 9.62, 48.18], [-2.68, 10.64, 47.52], [-4.29, 0.15, 47.53], [-11.64, 9.22, 46.88], [-8.76, 11.78, 46.29], [-5.34, 10.3, 44.96], [-0.23, 0.78, 44.32], [-7.63, 9.91, 43.72], [-11.38, 11.35, 43.55], [-2.62, 0.39, 43.04], [-14.14, 10.95, 42.47], [-7.57, 12.03, 41.95], [-10.61, 9.46, 41.76], [-3.8, 10.56, 41.2], [-12.9, 9.05, 40.56], [-10.15, 11.59, 39.27], [-6.5, 10.09, 38.63], [-12.44, 11.2, 38.04], [-1.26, 0.6, 37.86], [-8.89, 9.7, 37.35], [-4.01, 0.2, 36.78], [-11.65, 9.31, 36.26], [-2.67, 10.75, 36.07], [-8.61, 11.84, 35.52], [-4.97, 10.34, 34.87], [-12.85, 0.85, 33.54], [-11.44, 11.46, 32.97], [-2.33, 0.48, 32.2], [-7.54, 10.05, 32.21], [-13.8, 11.0, 31.56], [-10.39, 9.52, 31.29], [-3.75, 10.6, 30.39], [-5.4, 0.06, 30.47], [-12.69, 9.12, 29.87], [-9.96, 11.47, 29.45], [-11.83, 0.9, 50.59], [-8.87, 3.49, 50.05], [-2.01, 4.53, 49.24], [-5.01, 2.08, 49.31], [-11.24, 3.08, 48.75], [-7.83, 1.6, 48.18], [-1.21, 2.61, 47.52], [-5.02, 4.16, 47.53], [-10.18, 1.2, 46.88], [-7.3, 3.76, 46.29], [-3.88, 2.28, 44.96], [-0.96, 4.79, 44.32], [-6.17, 1.89, 43.72], [-9.92, 3.32, 43.55], [-3.35, 4.4, 43.04], [-12.67, 2.93, 42.47], [-6.11, 4.01, 41.95], [-9.14, 1.44, 41.76], [-2.34, 2.53, 41.2], [-11.44, 1.03, 40.56], [-8.69, 3.56, 39.27], [-5.04, 2.06, 38.63], [-10.98, 3.17, 38.04], [-1.99, 4.61, 37.86], [-7.43, 1.68, 37.35], [-4.74, 4.21, 36.78], [-10.19, 1.28, 36.26], [-1.21, 2.72, 36.07], [-7.15, 3.82, 35.52], [-3.51, 2.31, 34.87], [-13.56, 4.79, 33.51], [-9.92, 3.42, 32.93], [-3.08, 4.44, 32.21], [-6.1, 1.82, 32.37], [-12.27, 3.07, 31.62], [-8.89, 1.45, 31.14], [-2.36, 2.54, 30.43], [-5.8, 4.1, 30.92], [-11.17, 1.13, 29.71], [-7.85, 3.89, 29.33], [-12.56, 4.91, 50.59], [-9.6, 7.5, 50.05], [-2.74, 8.54, 49.24], [-5.74, 6.09, 49.31], [-11.97, 7.09, 48.75], [-8.56, 5.61, 48.18], [-1.95, 6.63, 47.52], [-5.75, 8.17, 47.53], [-10.91, 5.21, 46.88], [-8.03, 7.77, 46.29], [-4.61, 6.29, 44.96], [-1.69, 8.8, 44.32], [-6.9, 5.9, 43.72], [-10.65, 7.34, 43.55], [-4.08, 8.41, 43.04], [-13.4, 6.94, 42.47], [-6.84, 8.02, 41.95], [-9.88, 5.45, 41.76], [-3.07, 6.54, 41.2], [-12.17, 5.04, 40.56], [-9.42, 7.58, 39.27], [-5.77, 6.08, 38.63], [-11.71, 7.19, 38.04], [-2.72, 8.62, 37.86], [-8.16, 5.69, 37.35], [-5.47, 8.22, 36.78], [-10.92, 5.29, 36.26], [-1.94, 6.73, 36.07], [-7.88, 7.83, 35.52], [-4.24, 6.32, 34.87], [-14.32, 8.88, 33.49], [-10.71, 7.27, 33.1], [-3.81, 8.46, 32.16], [-6.91, 6.12, 32.38], [-12.96, 6.97, 31.67], [-9.44, 5.55, 31.04], [-3.11, 6.53, 30.42], [-6.75, 8.11, 30.52], [-11.98, 5.11, 29.78], [-8.98, 7.73, 29.23]], "relaxed_positions_A": [[-6.42, 9.03, 7.28], [-4.45, 10.45, 7.01], [-8.39, 7.61, 7.02], [-3.24, 9.03, 8.75], [-5.37, 7.52, 8.88], [-7.48, 10.53, 8.88], [-3.19, 0.0, 8.79], [-8.52, 7.59, 10.62], [-4.32, 10.47, 10.62], [-6.42, 9.03, 10.73], [-3.24, 9.03, 12.49], [-7.49, 10.47, 12.55], [-5.35, 7.59, 12.55], [-4.28, 6.02, 14.29], [-4.27, 10.48, 14.34], [-8.57, 7.57, 14.34], [-6.42, 9.03, 14.39], [-5.29, 7.5, 16.13], [-7.55, 10.55, 16.13], [-3.24, 9.03, 16.18], [-4.28, 6.02, 18.01], [-8.6, 7.54, 18.07], [-4.24, 10.51, 18.07], [-7.47, 6.02, 19.8], [-7.53, 10.58, 19.85], [-5.32, 7.48, 19.85], [-9.61, 9.03, 19.9], [-4.31, 10.6, 21.64], [-8.54, 7.46, 21.64], [-4.28, 6.02, 21.7], [-7.45, 6.04, 23.48], [-5.34, 7.45, 23.62], [-7.47, 10.58, 23.57], [-6.42, 8.99, 25.42], [-8.51, 7.51, 25.33], [-4.33, 10.53, 25.33], [-8.56, 12.03, 25.38], [-7.35, 10.61, 27.18], [-5.51, 7.42, 27.23], [-5.36, 12.02, 26.95], [-2.14, 3.01, 7.28], [-12.91, 4.43, 7.01], [-4.11, 1.59, 7.02], [-11.7, 3.01, 8.75], [-1.09, 1.5, 8.88], [-3.2, 4.52, 8.88], [-1.1, 6.02, 8.79], [-4.24, 1.57, 10.62], [-12.78, 4.45, 10.62], [-2.14, 3.01, 10.73], [-11.7, 3.01, 12.49], [-3.21, 4.45, 12.55], [-1.07, 1.57, 12.55], [0.0, 0.0, 14.29], [-12.73, 4.47, 14.34], [-4.29, 1.55, 14.34], [-2.14, 3.01, 14.39], [-1.01, 1.48, 16.13], [-3.27, 4.54, 16.13], [-11.7, 3.01, 16.18], [0.0, 0.0, 18.01], [-4.32, 1.53, 18.07], [-12.7, 4.49, 18.07], [-3.19, 0.0, 19.8], [-3.24, 4.56, 19.85], [-1.04, 1.46, 19.85], [-5.33, 3.01, 19.9], [-12.77, 4.58, 21.64], [-4.26, 1.44, 21.64], [0.0, 0.0, 21.7], [-5.38, 12.03, 23.46], [-1.09, 1.45, 23.57], [-3.22, 4.58, 23.61], [-2.14, 3.01, 25.41], [-4.22, 1.49, 25.33], [-12.79, 4.52, 25.33], [-4.29, 5.99, 25.51], [-3.04, 4.56, 27.24], [-1.19, 1.41, 27.19], [-13.77, 5.97, 27.03], [-12.79, 9.03, 7.28], [-10.82, 10.45, 7.01], [-2.02, 7.61, 7.02], [-9.61, 9.03, 8.75], [-11.74, 7.52, 8.88], [-13.85, 10.53, 8.88], [-9.56, 0.0, 8.79], [-2.15, 7.59, 10.62], [-10.69, 10.47, 10.62], [-12.79, 9.03, 10.73], [-9.61, 9.03, 12.49], [-13.86, 10.47, 12.55], [-11.72, 7.59, 12.55], [-10.65, 6.02, 14.29], [-10.64, 10.48, 14.34], [-2.2, 7.57, 14.34], [-12.79, 9.03, 14.39], [-11.66, 7.5, 16.13], [-13.92, 10.55, 16.13], [-9.61, 9.03, 16.18], [-10.65, 6.02, 18.01], [-2.23, 7.54, 18.07], [-10.61, 10.51, 18.07], [-1.1, 6.02, 19.8], [-13.9, 10.58, 19.85], [-11.69, 7.48, 19.85], [-3.24, 9.03, 19.9], [-10.68, 10.6, 21.64], [-2.17, 7.46, 21.64], [-10.65, 6.02, 21.7], [-1.12, 6.01, 23.48], [-11.77, 7.48, 23.52], [-13.86, 10.59, 23.55], [-12.8, 9.04, 25.36], [-2.13, 7.47, 25.41], [-10.71, 10.57, 25.36], [-12.74, 0.0, 25.4], [-13.75, 10.61, 27.1], [-11.79, 7.49, 27.09], [-9.57, 0.08, 27.0], [-8.51, 3.01, 7.28], [-6.54, 4.43, 7.01], [-10.48, 1.59, 7.02], [-5.33, 3.01, 8.75], [-7.46, 1.5, 8.88], [-9.57, 4.52, 8.88], [-7.47, 6.02, 8.79], [-10.61, 1.57, 10.62], [-6.41, 4.45, 10.62], [-8.51, 3.01, 10.73], [-5.33, 3.01, 12.49], [-9.58, 4.45, 12.55], [-7.44, 1.57, 12.55], [-6.37, 0.0, 14.29], [-6.36, 4.47, 14.34], [-10.66, 1.55, 14.34], [-8.51, 3.01, 14.39], [-7.38, 1.48, 16.13], [-9.64, 4.54, 16.13], [-5.33, 3.01, 16.18], [-6.37, 0.0, 18.01], [-10.69, 1.53, 18.07], [-6.33, 4.49, 18.07], [-9.56, 0.0, 19.8], [-9.61, 4.56, 19.85], [-7.41, 1.46, 19.85], [-11.7, 3.01, 19.9], [-6.4, 4.58, 21.64], [-10.63, 1.44, 21.64], [-6.37, 0.0, 21.7], [-11.75, 12.02, 23.46], [-7.45, 1.43, 23.51], [-9.56, 4.6, 23.5], [-8.53, 3.02, 25.24], [-10.63, 1.5, 25.29], [-6.45, 4.54, 25.35], [-10.65, 6.06, 25.33], [-9.62, 4.51, 26.99], [-7.52, 1.54, 26.97], [-7.54, 5.98, 27.07], [-13.26, 8.94, 50.63], [-10.3, 11.52, 50.09], [-1.25, 0.53, 49.28], [-6.43, 10.12, 49.35], [-12.67, 11.11, 48.79], [-9.26, 9.63, 48.23], [-2.64, 10.65, 47.56], [-4.26, 0.16, 47.57], [-11.61, 9.23, 46.92], [-8.73, 11.79, 46.33], [-5.31, 10.31, 45.01], [-0.2, 0.79, 44.36], [-7.6, 9.92, 43.77], [-11.35, 11.36, 43.59], [-2.59, 0.4, 43.09], [-14.1, 10.96, 42.52], [-7.54, 12.04, 41.99], [-10.57, 9.47, 41.81], [-3.77, 10.57, 41.25], [-12.87, 9.06, 40.6], [-10.12, 11.6, 39.32], [-6.47, 10.1, 38.67], [-12.41, 11.21, 38.08], [-1.22, 0.61, 37.9], [-8.86, 9.71, 37.4], [-3.98, 0.21, 36.83], [-11.62, 9.32, 36.3], [-2.64, 10.76, 36.12], [-8.58, 11.85, 35.56], [-4.94, 10.35, 34.91], [-12.78, 0.86, 33.61], [-11.41, 11.46, 33.03], [-2.32, 0.48, 32.35], [-7.59, 10.03, 32.28], [-13.8, 10.98, 31.63], [-10.39, 9.53, 31.3], [-3.7, 10.57, 30.55], [-5.41, 0.06, 30.54], [-12.7, 9.11, 29.92], [-9.93, 11.48, 29.45], [-11.8, 0.91, 50.63], [-8.84, 3.5, 50.09], [-1.98, 4.54, 49.28], [-4.97, 2.09, 49.35], [-11.21, 3.09, 48.79], [-7.8, 1.61, 48.23], [-1.18, 2.63, 47.56], [-4.99, 4.17, 47.57], [-10.15, 1.21, 46.92], [-7.27, 3.77, 46.33], [-3.85, 2.29, 45.01], [-0.93, 4.8, 44.36], [-6.14, 1.9, 43.77], [-9.89, 3.33, 43.59], [-3.32, 4.41, 43.09], [-12.64, 2.94, 42.52], [-6.08, 4.02, 41.99], [-9.11, 1.45, 41.81], [-2.31, 2.54, 41.25], [-11.41, 1.04, 40.6], [-8.66, 3.58, 39.32], [-5.01, 2.07, 38.67], [-10.95, 3.18, 38.08], [-1.95, 4.62, 37.9], [-7.4, 1.69, 37.4], [-4.71, 4.22, 36.83], [-10.16, 1.29, 36.3], [-1.18, 2.73, 36.12], [-7.12, 3.83, 35.56], [-3.48, 2.32, 34.91], [-13.53, 4.79, 33.58], [-9.87, 3.43, 32.93], [-3.07, 4.44, 32.3], [-6.15, 1.82, 32.43], [-12.26, 3.08, 31.67], [-8.89, 1.42, 31.17], [-2.3, 2.53, 30.54], [-5.82, 4.09, 30.98], [-11.18, 1.12, 29.76], [-7.8, 3.88, 29.34], [-12.53, 4.92, 50.63], [-9.57, 7.51, 50.09], [-2.71, 8.55, 49.28], [-5.7, 6.11, 49.35], [-11.94, 7.1, 48.79], [-8.53, 5.62, 48.23], [-1.91, 6.64, 47.56], [-5.72, 8.18, 47.57], [-10.88, 5.22, 46.92], [-8.0, 7.78, 46.33], [-4.58, 6.3, 45.01], [-1.66, 8.81, 44.36], [-6.87, 5.91, 43.77], [-10.62, 7.35, 43.59], [-4.05, 8.43, 43.09], [-13.37, 6.95, 42.52], [-6.81, 8.03, 41.99], [-9.84, 5.46, 41.81], [-3.04, 6.56, 41.25], [-12.14, 5.05, 40.6], [-9.39, 7.59, 39.32], [-5.74, 6.09, 38.67], [-11.68, 7.2, 38.08], [-2.69, 8.63, 37.9], [-8.13, 5.7, 37.4], [-5.44, 8.23, 36.83], [-10.89, 5.31, 36.3], [-1.91, 6.75, 36.12], [-7.85, 7.84, 35.56], [-4.21, 6.33, 34.91], [-14.24, 8.89, 33.56], [-10.63, 7.26, 33.06], [-3.79, 8.45, 32.31], [-7.01, 6.09, 32.45], [-12.96, 6.95, 31.68], [-9.43, 5.55, 31.03], [-3.05, 6.54, 30.53], [-6.77, 8.1, 30.58], [-11.97, 5.11, 29.8], [-8.97, 7.74, 29.24]], "largest_force_eV_per_A": 0.022}, "run_times": ["structure search with the learned potential PET-MAD and D3 (280 atoms): 429 s on 16 vCPUs (AMD EPYC).", "r²SCAN+rVV10 potentials and edges of a bulk crystal in our DFT code, 2 runs (10 to 20 atoms): 6 s each on 16 vCPUs (AMD EPYC).", "HSE06 band edges of a bulk crystal in our DFT code (20 atoms): 10 s on 60 vCPUs (AMD EPYC).", "HSE06 band edges of a bulk crystal in our DFT code (10 atoms): 19 s on 16 vCPUs (AMD EPYC).", "r²SCAN+rVV10 relaxation of a slab in our DFT code (280 atoms): 1,248 s on 60 vCPUs (AMD EPYC).", "r²SCAN+rVV10 single point of a slab in our DFT code (280 atoms): 335 s on 60 vCPUs (Intel Xeon).", "r²SCAN+rVV10 relaxation of a slab in our DFT code, 2 runs (120 to 160 atoms): 119 to 836 s each on 16 vCPUs (Intel Xeon).", "r²SCAN+rVV10 single point of a slab in our DFT code, 2 runs (120 to 160 atoms): 114 to 144 s each on 16 vCPUs (Intel Xeon).", "r²SCAN+rVV10 relaxation of a slab in our DFT code, with no result as it stopped with an error, 2 runs: 488 to 1,339 s each on 16 vCPUs (Intel Xeon).", "r²SCAN+rVV10 single point of a slab in our DFT code, with no result as it stopped with an error, 2 runs: 657 to 679 s each on 16 vCPUs (Intel Xeon)."]}